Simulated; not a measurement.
{"formula": "Zr3Mn2Ni", "space_group": "P4/mmm", "property": "magnetic ordering temperature, exchange couplings and magnons", "method": {"name": "r²SCAN linear response, with a classical Monte Carlo", "program": "The DFT code and UppASD 6.0.2"}, "notes": ["The spins are turned slightly, with all the electrons free to relax, and the energy is mapped on E = −Σ J e·e over pairs of unit vectors, so a positive J favours parallel spins.", "The Curie–Weiss temperature is much rougher than an ordering temperature, and can have the wrong sign where couplings compete.", "A coupling's neighbours are the number of such pairs that an atom of its first site has, on average.", "An element's sites are numbered as they come in the structure.", "The remaining notes are on the crystal's structure and ground state.", "r²SCAN can give a metal moments that are too large, or that the real one lacks, and can choose the wrong order.", "r²SCAN's large moments on Mn made several metals' volumes over 5% too large in our tests."], "caution": "Some of these results are doubtful; see the notes after them.", "structure": {"cell": {"a": 3.086, "c": 11.335}, "sites": [["Zr", "1a", 0, 0, 0], ["Zr", "2g", 0, 0, 0.3499], ["Mn", "2h", 0.5, 0.5, 0.1768], ["Ni", "1d", 0.5, 0.5, 0.5]], "relaxed_in": "r²SCAN", "starting_structure": "a guess, made by putting other elements into a known structure and scaling its cell"}, "values": {"neel_temperature_K": 970, "mean_field_temperature_K": 1150, "curie_weiss_temperature_K": 939, "model_keeps_the_order": true, "magnon_bandwidth_meV": 312, "fastest_magnon_speed_km_per_s": 37, "mean_spins_with_what_they_induce_μB": {"Mn": 2.3}, "chief_couplings": [{"pair": "Mn–Mn", "distance_Å": 3.09, "neighbours": 4, "spins": "parallel", "J_meV": 29.2}, {"pair": "Mn–Mn", "distance_Å": 4.01, "neighbours": 1, "spins": "opposed", "J_meV": 12.3}, {"pair": "Mn–Mn", "distance_Å": 4.36, "neighbours": 4, "spins": "parallel", "J_meV": 11.2}, {"pair": "Mn–Mn", "distance_Å": 5.06, "neighbours": 4, "spins": "opposed", "J_meV": -7.6}, {"pair": "Mn–Mn", "distance_Å": 5.93, "neighbours": 4, "spins": "opposed", "J_meV": -7.5}, {"pair": "Mn–Mn", "distance_Å": 6.17, "neighbours": 4, "spins": "parallel", "J_meV": 9.3}, {"pair": "Mn–Mn", "distance_Å": 7.95, "neighbours": 4, "spins": "parallel", "J_meV": 5.1}]}, "ground_state": {"method": "r²SCAN", "program": "dft", "energy_above_hull_meV_per_atom": 109, "magnetic_order": "antiferromagnetic", "kind_of_order_is_decided_in_this_method": false}, "notes_on_the_results": {"notes": ["With all its spins parallel, the crystal lies 1.7 meV per spin above this order in r²SCAN, which is far less than in the model. So its spins don't follow the model, and none of these values can be relied on.", "In this calculation it is a metal. The moments on Zr2 (0.60 μB) and Ni (0.40 μB) count as induced, and not as spins. Induced moments are by Hirshfeld's partitioning.", "All of one atom's couplings add up to: Mn +297 meV. In such a sum each counts as positive where it favours this order. The model fades them out between 12 and 24 Å, and each sum is of the faded ones, though the chief couplings are given whole. In the model, parallel spins lie 27 meV per spin above this order, with the structure held.", "In the model this order is stable against every small turn, so no spiral, canting or other order lies lower.", "The magnons are from linear spin-wave theory without anisotropy. The higher magnons would be broadened by the electrons' spin flips.", "The response is on a k-mesh of 726 points, with a smearing of 0.1 eV.", "A metal's distant couplings converge slowly. In our test on 142 metals of up to 16 atoms, by the force theorem, a k-mesh 1.5 times as fine, with the couplings faded out by 36 Å, changed the mean-field temperature by a median 1%. It changed those stiffnesses and magnon speeds that we would give as values by a median 3%, and one in ten by over 14%, and it reversed the order's stability against small turns in 9 of the metals.", "The remaining notes are on the crystal's structure and ground state.", "The crystal's relaxation moved far from the starting structure.", "The magnetic order is undecided, since the lowest states are too close to rank with confidence."]}, "run_times": {"this_property": ["r²SCAN single point (12 atoms, 72 k-points, spin-polarised, light settings): 18 s on 4 vCPUs (AMD EPYC).", "r²SCAN single point with exchange couplings (12 atoms, 726 k-points, spin-polarised): 13 min on 16 vCPUs (Intel Xeon).", "UppASD, classical Heisenberg Monte Carlo temperature scan with the model's ground state and spin waves (4 spins and 2,112 couplings per cell, supercells of some thousands of spins): 16 min on 2 vCPUs (Intel Xeon).", "Together these used 4.1 vCPU-hours."]}}